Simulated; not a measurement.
{"material": "I4₁/amd ScVO₄(110) on P4₂/mnm PbO₂(101)", "family": "junctions of semiconductors and insulators", "design": {"substrate": "PbO2", "film": "ScVO4", "fit": 1}, "method": "Our DFT code. r²SCAN+rVV10 with PAW at 480 eV and a dipole correction, on two stoichiometric slabs that meet at one interface, in vacuum. A metal's slab is about 12 Å thick, and another's about 18 to 22 Å, or less in the densest crystals. The learned potential PET-MAD, with D3, thins the strained film, relaxes each slab's far face, and searches the placings of a few stored endings. It moves a magnetic metal, and some other magnets, only as a whole, and those thin as a usual metal does. For up to three pairs of endings, DFT then relaxes up to 6 Å on each side of the interface, with the rest of the film rigid, and the same atoms of each slab alone. The values are those of the pair with the highest work of separation less the cost of its two cuts, which is the potential's less what the bare slabs gain in DFT. Band edges are the unstrained bulk crystals' in HSE06, plus spin–orbit shifts from r²SCAN in VASP where an element is as heavy as Cu (in a magnet, only with Se, Br, Te or I). They are lined up by the atoms' potentials in each slab's middle, and followed to the interface along any field there. Where a metal's carriers enter r²SCAN's own bands, they are read just behind the relaxed atoms. The crystals were relaxed once beforehand in VASP's r²SCAN+rVV10, and PET-MAD ranked their faces.", "check_against_measurements": {"summary": "The valence offsets were compared with published measurements on 103 pairs, whatever face was measured, and the conduction offsets on 40, many of them derived from measured gaps. They were 0.91 and 0.93 eV off (root mean square). Half of the valence offsets were within 0.38 eV, but 19 missed by over 1 eV, and the worst by 3.9 eV. Sorted afterwards, those with a face that is said to be made neutral by a partly filled plane, or with a warning of a field, did no better than predicting no change, and those with a gap of over 6 eV were about 1.2 eV off. The work and the dipole are unchecked. About a fifth of the library was added after this comparison: most of its magnets, ordered alloys and semimetals, every crystal of over 24 atoms, and those with Pr, Nd or a noble gas.", "properties": {"valence offset": {"bar": "missed, with a mean error in a change of 0.92 eV, against a bar of 0.35 and 1.76 for predicting no change", "least_change_taken_as_resolved": "0.95 eV"}, "conduction offset": {"bar": "missed, with a mean error in a change of 0.70 eV, against a bar of 0.35 and 1.42 for predicting no change", "least_change_taken_as_resolved": "0.95 eV"}}}, "no_result": "PbO₂ has no gap in HSE06 with spin–orbit coupling.", "run_times": ["structure search with the learned potential PET-MAD and D3 (192 atoms): 265 s on 16 vCPUs (Intel Xeon).", "r²SCAN+rVV10 potentials and edges of a bulk crystal in our DFT code, 2 runs (6 to 12 atoms): 7 to 19 s each on 16 vCPUs (AMD EPYC, Intel Xeon).", "HSE06 band edges of a bulk crystal in our DFT code, 2 runs (6 to 12 atoms): 9 to 10 s each on 16 vCPUs (AMD EPYC)."]}